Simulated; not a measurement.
{"property": "how strain changes a point defect's energies", "host": "rutile SnO2", "formula": "SnO2", "defect": "Al on a site of Sn paired with Ga on a site of Sn", "symbol": "Al_Sn–Ga_Sn", "method": "Plane-wave PAW DFT, in a supercell of 120 sites with one k-point away from Γ, Gaussian smearing of 0.01 eV and no symmetry, at 0 K and without vibrations, dispersion or spin–orbit coupling. Each charge starts from its own lowest site, structure and spin, which a search of many sites, rebonded shapes and random moves had found in r²SCAN and HSE06, without strain and with an older build. HSE06 relaxed the atoms to 0.005 eV/Å without strain, and to 0.01 at each strain of the series. DD-r²SCAN and r²SCAN each moved the atoms again, without strain. Each method has its own lattice and elastic constants, and its cutoff's middle is 510 eV in HSE06, 570 eV in DD-r²SCAN and 570 eV in r²SCAN. DD-r²SCAN is a dielectric-dependent global hybrid on r²SCAN, whose 24.3% of exact exchange is the inverse of r²SCAN's optical permittivity. G₀W₀ gives only the slope of the host's gap, on r²SCAN's orbitals and lattice and among 4×4×4 k-points, and warned that its gap or screening isn't converged. Each relaxed cell was searched for lower electronic states, with an open shell's net spin held. A strained one starts from the unstrained structure and magnetic order, so another form may come lower under strain. Dipoles come from the stress less the perfect supercell's, averaged over the defect's own symmetry. Charged formation energies have Kumagai and Oba's correction, with r²SCAN's static permittivity and its slope in the strain. Their dipoles take the band edge's own slope, in place of the program's estimated offset.", "known_error": "Against measurements, and as a share of their mean size, HSE06 missed the volumes of 12 dopants in Si, Ge, GaAs and diamond by 20% on average, the pressure shifts of 16 levels in Si, Ge, GaAs and InP by 19%, and the traceless dipoles of 6 defects in Si and diamond by 26%, with every clear sign right. Most of those levels' shifts are largely the band's own. No other host was checked, and so no oxide or nitride.", "definitions": "Strain and stress are positive in tension. The conventional cell's a lies along x and its b in the plane of x and y, and tensors are listed as xx, yy, zz, yz, xz and xy. The elastic dipole is minus the formation energy's slope in the strain, with the atoms' chemical potentials fixed. The relaxation volume is that energy's slope in the pressure, where 1 Å³ is 6.24 meV/GPa. It's the crystal's change of volume at a fixed number of sites. An atom's listed neighbours are only its nearest, and may leave out bonds that are over about a tenth longer. A charged defect's values depend on where its electrons go, and have the Fermi level tied to the valence band's top unless they name the conduction band. Where a strain splits either edge, dipoles and slopes take its mean, while the series takes the highest valence state and the lowest conduction one. Under biaxial strain the crystal is a film on the named plane with a free face, and under uniaxial stress a bar along the named direction with free sides, both by linear elasticity. The values hold only for the printed form and its copies under the host's symmetry. Any form on an unlike site or along an unlike bond wasn't strained, though it can lie close in energy and have slopes of the other sign.", "notes": ["At the charge -2: In the search this pair lay above its separated parts at every Fermi level, so it isn't bound, and would last only while they can't move.", "By the search it can also take the charge +1, at which it wasn't strained.", "All the methods share a supercell and k-point that needn't have the host's symmetry. Where an unpaired electron has nearly equal orbitals to choose from, that can pick one or turn the dipole."], "host_crystal": {"space_group": "P4_2/mnm", "a_b_c_Å": {"HSE06": [4.755, 4.755, 3.188], "DD-r²SCAN": [4.721, 4.721, 3.172], "r²SCAN": [4.76, 4.76, 3.201]}, "volume_per_atom_Å3": {"HSE06": 12.01, "DD-r²SCAN": 11.78, "r²SCAN": 12.08}, "bulk_modulus_GPa": {"HSE06": 206, "DD-r²SCAN": 227, "r²SCAN": 203}, "elastic_constants_in_HSE06_GPa": {"C11": 259, "C12": 173, "C13": 155, "C33": 454, "C44": 101, "C66": 206}, "band_gap_eV": {"HSE06": 2.94, "DD-r²SCAN": 4.32, "r²SCAN": 1.78}, "gap_under_pressure_meV_per_GPa": {"HSE06": 55.0, "DD-r²SCAN": 53.7, "r²SCAN": 53.5, "G₀W₀": 69.0}, "dipole_to_add_per_unit_charge_for_the_conduction_band_in_HSE06_eV": [10.5, 10.5, 15.2, 0.0, 0.0, 0.0]}, "states": [{"charge": -1, "net_spin_μB": 1, "structure_in_HSE06": {"point_group_within_0.04_Å": "m", "in_words": "One Ga has 5 O at 1.94 to 2.01 Å and 1 O at 2.22 Å, and lies on a site of Sn, which in the perfect crystal has 6 neighbours at a mean 2.06 Å. One Al has 6 O at 1.87 to 2.09 Å, and lies 0.15 Å from a site of Sn, which in the perfect crystal has 6 neighbours at a mean 2.06 Å. The largest moments, in μB, are 0.86 on O.", "nearest_atoms_Å": ["Ga 1.28 1.27 -0.83", "Al -1.28 -1.27 0.83", "O -2.60 -2.58 0.84", "O -0.30 -2.06 -0.63", "O -2.07 -0.28 -0.63", "O -2.06 -0.27 2.31", "O 2.14 2.13 -2.34", "O -0.28 -2.05 2.31", "O 0.33 0.32 -2.30", "O 2.10 2.09 0.78", "O -0.20 2.62 -0.74", "O 2.62 -0.22 -0.75", "O 0.21 0.21 0.80"]}, "Bader_charges_and_volumes_in_HSE06": "Ga +2.06 e and 7.3 Å³; Al +2.59 e and 3.4 Å³; the perfect host's O -1.32 e and 13.1 Å³; the perfect host's Sn +2.64 e and 9.8 Å³", "elastic_dipole_eV": {"HSE06": [-12.4, -12.4, -20.3, -0.5, -0.5, 4.7], "DD-r²SCAN": [-13.3, -13.3, -21.6, -0.5, -0.5, 5.2], "r²SCAN": [-13.5, -13.5, -21.4, -0.4, -0.4, 2.8]}, "relaxation_volume_Å3": {"HSE06": -10.7, "DD-r²SCAN": -10.5, "r²SCAN": -11.8}, "relaxation_volume_with_the_Fermi_level_at_the_conduction_band_Å3": {"HSE06": -19.5, "DD-r²SCAN": -19.1, "r²SCAN": -20.3}, "slopes_of_the_formation_energy": {"meV_per_%_of_biaxial_strain": {"(0 0 1)": {"HSE06": 110, "DD-r²SCAN": 117, "r²SCAN": 121}}, "meV_per_%_of_strain_under_uniaxial_stress": {"[1 0 0]": {"HSE06": 23, "DD-r²SCAN": 23, "r²SCAN": 24}}}}, {"charge": -2, "net_spin_μB": 0, "structure_in_HSE06": {"point_group_within_0.1_Å": "m", "in_words": "One Ga has 6 O at 1.99 to 2.07 Å, and lies on a site of Sn, which in the perfect crystal has 6 neighbours at a mean 2.06 Å. One Al has 6 O at 1.93 to 2.04 Å, and lies on a site of Sn, which in the perfect crystal has 6 neighbours at a mean 2.06 Å.", "nearest_atoms_Å": ["Ga 1.15 1.14 -0.78", "Al -1.15 -1.14 0.78", "O 0.22 0.23 0.73", "O -0.31 -2.09 -0.71", "O -2.10 -0.30 -0.71", "O -2.07 -0.27 2.28", "O -0.29 -2.07 2.28", "O 0.29 0.28 -2.35", "O 2.09 2.07 0.74", "O 2.63 -0.26 -0.81", "O -2.59 -2.57 0.79", "O -0.23 2.63 -0.81", "O 2.10 2.09 -2.35"]}, "Bader_charges_and_volumes_in_HSE06": "Ga +2.06 e and 7.3 Å³; Al +2.59 e and 3.5 Å³", "elastic_dipole_eV": {"HSE06": [-12.2, -12.2, -20.5, -0.3, -0.3, 0.2], "DD-r²SCAN": [-13.2, -13.2, -21.9, -0.3, -0.3, 0.3], "r²SCAN": [-12.5, -12.5, -20.8, -0.3, -0.3, 0.3]}, "relaxation_volume_Å3": {"HSE06": -10.6, "DD-r²SCAN": -10.4, "r²SCAN": -11.1}, "relaxation_volume_with_the_Fermi_level_at_the_conduction_band_Å3": {"HSE06": -28.2, "DD-r²SCAN": -27.7, "r²SCAN": -28.2}, "slopes_of_the_formation_energy": {"meV_per_%_of_biaxial_strain": {"(0 0 1)": {"HSE06": 103, "DD-r²SCAN": 113, "r²SCAN": 106}}, "meV_per_%_of_strain_under_uniaxial_stress": {"[1 0 0]": {"HSE06": 21, "DD-r²SCAN": 22, "r²SCAN": 21}}}}], "levels": [{"transition": "(-1/-2)", "above_the_valence_band_eV": {"HSE06": 1.51, "DD-r²SCAN": 2.21, "r²SCAN": 0.7}, "growth_of_its_distance_from_the_valence_band_meV_per_GPa": {"HSE06": 1, "DD-r²SCAN": 0, "r²SCAN": 4}, "growth_of_its_distance_from_the_conduction_band_meV_per_GPa": {"HSE06": 54, "DD-r²SCAN": 54, "r²SCAN": 49}}], "agreement_of_the_methods": "Each of the defect's volumes and slopes has 3 methods. Of the 10 that aren't close to zero, they agree on every sign, and their range is a median 8% of the largest size. They agree on the order of the charges' volumes.", "series_in_HSE06": {"hydrostatic_pressure": {"volume_change_%": [-1.5, 0.0, 1.5], "pressure_GPa": [3.22, 0.0, -2.96], "band_gap_eV": [3.117, 2.944, 2.778], "charge_-1": {"change_in_formation_energy_meV": [-216, 0, 197], "mean_distance_from_Ga_to_its_5_nearest_O_Å": [1.974, 1.986, 1.998], "mean_distance_from_Al_to_its_6_nearest_O_Å": [1.941, 1.954, 1.967]}, "charge_-2": {"change_in_formation_energy_meV": [-212, 0, 192], "mean_distance_from_Ga_to_its_6_nearest_O_Å": [2.01, 2.022, 2.034], "mean_distance_from_Al_to_its_6_nearest_O_Å": [1.954, 1.967, 1.98]}, "(-1/-2)_above_the_valence_band_eV": [1.515, 1.511, 1.506]}, "biaxial_strain_on_(0 0 1)": {"strain_%": [-2.0, -1.0, 0.0, 1.0, 2.0], "stress_GPa": [-6.99, -3.38, 0.0, 3.14, 6.02], "volume_change_per_unit_strain": 1.32, "band_gap_eV": [3.184, 3.058, 2.944, 2.844, 2.76], "rise_of_the_valence_top_beyond_its_mean_slope_meV": [-8, -2, 0, -2, -9], "charge_-1": {"change_in_formation_energy_meV": [-264, -121, 0, 96, 164], "mean_distance_from_Ga_to_its_5_nearest_O_Å": [1.966, 1.975, 1.986, 1.997, 2.009], "mean_distance_from_Al_to_its_6_nearest_O_Å": [1.934, 1.944, 1.954, 1.966, 1.98]}, "charge_-2": {"change_in_formation_energy_meV": [-251, -113, 0, 86, 141], "mean_distance_from_Ga_to_its_6_nearest_O_Å": [2.006, 2.014, 2.022, 2.03, 2.038], "mean_distance_from_Al_to_its_6_nearest_O_Å": [1.949, 1.957, 1.967, 1.977, 1.988]}, "(-1/-2)_above_the_valence_band_eV": [1.524, 1.519, 1.511, 1.501, 1.489]}, "uniaxial_stress_along_[1 0 0]": {"strain_%": [-1.0, 0.0, 1.0], "stress_GPa": [-1.34, 0.0, 1.36], "volume_change_per_unit_strain": 0.27, "band_gap_eV": [2.968, 2.944, 2.923], "charge_-1": {"change_in_formation_energy_meV": [-20, 0, 24], "mean_distance_from_Ga_to_its_5_nearest_O_Å": [1.984, 1.986, 1.988], "mean_distance_from_Al_to_its_6_nearest_O_Å": [1.952, 1.954, 1.956]}, "charge_-2": {"change_in_formation_energy_meV": [-16, 0, 25], "mean_distance_from_Ga_to_its_6_nearest_O_Å": [2.02, 2.022, 2.024], "mean_distance_from_Al_to_its_6_nearest_O_Å": [1.965, 1.967, 1.969]}, "(-1/-2)_above_the_valence_band_eV": [1.516, 1.511, 1.512]}}, "run_times": ["HSE06 relaxation and search for lower states of the perfect supercell, in the DFT code (120 atoms): 27 s on one H200.", "HSE06 relaxation and search for lower states, in the DFT code, 2 runs (120 atoms): 35 to 39 s each on one H100.", "HSE06 relaxations and searches for lower states under strain of the perfect supercell, in the DFT code, 2 runs (120 atoms): 42 to 43 s each on one H200.", "HSE06 relaxations and searches for lower states under strain of the perfect supercell, in the DFT code (120 atoms): 67 s on one H100.", "HSE06 relaxations and searches for lower states under strain, in the DFT code, 2 runs (120 atoms): 146 to 176 s each on one H100.", "DD-r²SCAN relaxation and search for lower states of the perfect supercell, in the DFT code (120 atoms): 31 s on one H200.", "DD-r²SCAN relaxation and search for lower states, in the DFT code, 2 runs (120 atoms): 34 s each on one H100.", "r²SCAN relaxation and search for lower states of the perfect supercell, in the DFT code (120 atoms): 69 s on 8 vCPUs (AMD EPYC).", "r²SCAN relaxation and search for lower states, in the DFT code, 2 runs (120 atoms): 114 to 192 s each on 8 vCPUs (AMD EPYC 9755)."]}